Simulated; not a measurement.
{"formula": "CoPt2Te6", "space_group": "P-31m", "property": "orbital make-up of the electronic states", "method": {"name": "r²SCAN+rVV10, with Löwdin's projections of the states", "program": "our DFT code", "known_error": "In our tests on 61 crystals, our DFT code and VASP agreed within 0.05 eV on a centre and 1 point on a share nine times in ten, but another choice of orbitals often changes a share by 10 to 60% of itself, and typically moves a centre by 0.1 eV, or by 0.3 for an early metal's d and 0.7 for a metal's p."}, "notes": ["Our DFT code projects the states on free atoms' orbitals, made orthogonal by Löwdin's method, and our own script averages over energy, so counts and shares are approximate.", "A shell's centre is the mean energy of the middle 80% of its filled states, over all its element's atoms, and its marks are the means around their 10% and 90% points. Its count includes its share of the bonds, so a formally empty shell has one too.", "Energies are from the Fermi level, and states are counted down to −12 eV, or −17 for Te 5s and Te 5p. A shell may have gaps between its marks, so its centre is a mean and needn't be a level. Weight in a distant band can pull a mark far out, and the centre too.", "Densities of states are of both spins, and are converged to about 5%, except beside narrow peaks and in dips. Those at the Fermi level are averaged over about 0.1 eV, so beside a steep edge they take in its tail.", "The rest of the states lies in shells that aren't named, such as most elements' outer s, or in no orbital, as between the atoms. Most metals' empty p shells aren't projected on, so their neighbours' counts and shares take in part of that weight.", "These states are calculated without spin–orbit coupling, which would split Pt 5d and Te 5p."], "values": {"filled_shells": {"Co 3d": {"electrons_per_atom": 8.0, "centre_eV": -1.84, "lower_mark_eV": -3.5, "upper_mark_eV": -0.9}, "Pt 5d": {"electrons_per_atom": 8.8, "centre_eV": -4.15, "lower_mark_eV": -5.9, "upper_mark_eV": -2.3}, "Te 5s": {"electrons_per_atom": 1.9, "centre_eV": -11.79, "lower_mark_eV": -13.2, "upper_mark_eV": -7.0}, "Te 5p": {"electrons_per_atom": 4.1, "centre_eV": -3.63, "lower_mark_eV": -6.3, "upper_mark_eV": -0.9}}, "states_at_the_fermi_level_per_eV_per_atom": 0.19, "mean_states_per_eV_per_atom_in_ranges_from_the_fermi_level": {"−1.5 to 0 eV": 0.65, "−0.3 to 0 eV": 0.23, "0 to 0.3 eV": 0.2, "0 to 1.5 eV": 0.47}, "shares_at_the_fermi_level_percent": {"Te 5p": 71, "Co 3d": 11, "Pt 5d": 10, "Te 5s": 3, "the rest": 5}, "states_at_the_fermi_level_per_eV_per_atom_of_its_element": {"Co 3d": 0.19, "Pt 5d": 0.08, "Te 5s": 0.009, "Te 5p": 0.2}}, "structure": {"cell": {"a": 6.863, "c": 5.328}, "sites": [["Co", "1a", 0, 0, 0], ["Pt", "2c", "1/3", "2/3", 0], ["Te", "6k", 0.3194, 0, 0.2497]], "relaxed_in": "r²SCAN+rVV10", "starting_structure": "a guess, made by putting other elements into another crystal's structure, and relaxing or resizing it with learned potentials"}, "ground_state": {"method": "r²SCAN+rVV10", "program": "our DFT code", "energy_above_hull_meV_per_atom": 0, "magnetic_order": "none"}, "notes_on_the_results": {"notes": ["Within 1.5 eV of the Fermi level the density of states, per eV and atom and averaged over about 0.1 eV, is highest (1.23) at −1.25 eV. Within 1.5 eV of the Fermi level it is lowest (0.19) at the Fermi level."]}, "run_times": {"this_property": ["Our DFT code, r²SCAN+rVV10 single point with density of states (9 atoms, 252 k-points, 1,573-point k-mesh for the density of states): 20 s on 16 vCPUs (AMD EPYC)."]}}